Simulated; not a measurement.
{"series": "Adsorption of the compounds MF3 on bare C54-TiSi₂(001)", "what_changes": "the central atom M", "about": "These values are gathered from the members' own records, and the series may have further members that aren't given here. A pair of members is compared in the methods that have both. The methods disagree on it if two put it in opposite orders, each by more than any stated margin, and it's otherwise too close to tell if one is within that margin. Signs are counted likewise. A percentage is null where the mean size is within the margin. Agreement between methods doesn't show that they're right.", "quantities": [{"quantity": "adsorption energy, in eV", "methods_and_checks": ["Plane-wave PAW DFT, with one adsorbate in a periodic slab's cell. A learned potential proposed the poses, r²SCAN+rVV10 relaxed the best, and the other functionals took its lowest structure, which they relaxed again on metals and left as it was elsewhere, so another form may be lower in them. Each value is for the lowest structure found in which the adsorbate stays whole, counted from the clean slab and the free adsorbate, and is negative for binding. A member that reacted in every start, or in effect in its lowest structure, is missing. Reactions weren't searched for and no barrier was calculated, so a member with no remark on a lower product may be only metastable too. Members can also differ in their cell, as each one's coverage shows, and unlike surfaces in their slab's thickness and in how fully they're ended."], "members": [{"member": "BF3", "note": "0.6 per nm²; F bonded to the surface's Ti at 2.19 Å; counted from a metastable form of the clean slab; its class is unchecked against measurements", "r²SCAN+rVV10": -1.17, "rev-vdW-DF2": -1.04, "optB88-vdW": -1.11}, {"member": "NF3", "note": "0.6 per nm²; N bonded to the surface's Ti at 2.37 Å; counted from a metastable form of the clean slab; the search also met a lower product of a reaction, at -13.49 eV in r²SCAN+rVV10; its class is unchecked against measurements; its own record has a doubt", "r²SCAN+rVV10": -0.57}]}]}